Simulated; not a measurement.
{"formula": "Fr2NaRuF6", "space_group": "Fm-3m", "property": "magnetic ordering temperature, exchange couplings and magnons", "method": {"name": "r²SCAN fit to collinear orders' energies, with a classical Monte Carlo", "program": "The DFT code and UppASD 6.0.2", "known_error": "On insulators in our tests, it came within a quarter of the measured ordering temperature for 8 of 17, and was mostly too high."}, "notes": ["These values belong to the calculated collinear order, which may well not be the real one, and another order would have others.", "The couplings are from the energies of collinear orders, with the relaxed crystal held. 10 runs were made, in cells of up to 40 atoms. The k-meshes have 32 to 64 points. The order's distortion, which is averaged out of the structure, is left out of these runs too. It lowers the calculated order, so the model can understate that order's stability and its ordering temperature.", "The Curie–Weiss temperature is much rougher than an ordering temperature, and can have the wrong sign where couplings compete.", "With the same couplings, quantum spins S would have mean-field and Curie–Weiss temperatures (S + 1)/S times as large as these classical ones.", "The values leave out spin–orbit coupling.", "The remaining notes are on the crystal's structure and ground state.", "Nearly all the compounds of Fr from which the hull is built are copies of like elements' compounds, so a missing competing phase is likelier than usual.", "The magnetic orders were compared without spin–orbit coupling, which is strong on Ru, and can change which is lowest.", "r²SCAN can choose the wrong magnetic order, or give one to a crystal that really has none."], "caution": "Some of these results are doubtful; see the notes after them.", "values": {"curie_temperature_K": null}, "structure": {"cell": {"a": 8.892}, "sites": [["Fr", "8c", 0.25, 0.25, 0.25], ["Na", "4a", 0, 0, 0], ["Ru", "4b", 0.5, 0.5, 0.5], ["F", "24e", 0.2723, 0, 0]], "relaxed_in": "r²SCAN", "starting_structure": "a guess, made by putting other elements into another crystal's structure, with its cell estimated from like compounds, by learned potentials and a fit to DFT's volumes"}, "ground_state": {"method": "r²SCAN", "program": "dft", "energy_above_hull_meV_per_atom": 10, "magnetic_order": "ferromagnetic", "kind_of_order_is_decided_in_this_method": false}, "notes_on_the_results": {"notes": ["The fit is too poor for any of the figures below to be given as a value. Such a misfit comes from couplings of more than two spins, from orbitals that are filled differently in different orders, or from longer couplings than could be fitted.", "They are fitted to E = −Σ J e·e over pairs of unit vectors, so a positive J favours parallel spins. There are 2 couplings, out to 8.9 Å, which take in those of longer bonds. Of the couplings, 1 is too small to tell from none, and taken as none. The fit misses the energies by 98 meV per spin, where those energies span 230 meV per spin. The spins are Ru 1.0 μB, by the orders' net moments.", "The chief couplings in meV, each with the first atom's number of such neighbours: Ru–Ru −11.8 (6 at 8.89 Å).", "All of one atom's couplings add up to: Ru −70.6 meV.", "Cooled in UppASD, the model ends in a spiral or canted state, 71 meV per spin below this order. In that state the Ru–Ru pairs at 8.89 Å that are parallel in this order have a mean cosine of −1.00. The gain is under twice what the fit misses its own energies by, so it doesn't show which state is really lower.", "In a classical Monte Carlo (UppASD) the cooled state orders at 200 K, against 273 K in mean field. That state isn't the collinear order that was calculated. The order's stiffness depends on distant couplings, which stand in for all longer ones, so the Monte Carlo's figure is rough. The Curie–Weiss temperature is −273 K for these classical spins.", "The remaining notes are on the crystal's structure and ground state.", "The magnetic order is undecided, since the lowest states are too close to rank with confidence.", "The gap depends on the order: in r²SCAN and on the same k-points, another state, with opposed spins and no net moment, has a gap that is 0.06 eV wider.", "A distortion to a lower symmetry strains the crystal by up to 0.6% and shifts atoms by up to 0.04 Å, which is averaged out in the structure that is given.", "Without a U, the gap in r²SCAN of a compound with moments on an open d shell can be several times too narrow."]}, "run_times": {"this_property": ["r²SCAN single point, 4 runs (20 atoms, 64 k-points, spin-polarised): 83 s to 2.9 min each on 4 vCPUs (Intel Xeon), summing to 7.3 min.", "r²SCAN single point, 6 runs (40 atoms, spin-polarised): from 74 s (32 k-points) to 2.2 min (36 k-points) on 16 vCPUs (Intel Xeon), summing to 9.3 min.", "UppASD, classical Heisenberg Monte Carlo temperature scan with the model's ground state (1 spin and 3 couplings per cell, supercells of some thousands of spins): 23 s on 16 vCPUs (Intel Xeon).", "Together these used 3.1 vCPU-hours."]}}